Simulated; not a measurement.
{"formula": "Cs2CaNb6Cl18", "space_group": "R-3", "property": "magnetic ground state among collinear orders", "method": {"name": "r²SCAN+rVV10", "program": "dft", "known_error": "On insulators without a U in our tests, it told rightly whether a magnet has a net moment or is an antiferromagnet in 124 of 135, missed measured ordered moments by 0.4 μB on average, and gave an order to 9 of 22 that really have none. Its competing phases and elements may have used any of our builds. Put on one zero, their energies agreed within 0.13 meV per atom in nine of ten, but about one magnetic run in fifty ended in another state."}, "notes": ["The gap of a halide in r²SCAN+rVV10 is typically 25 to 35% too narrow, by our tests."], "structure": {"cell": {"a": 9.372, "c": 25.891}, "sites": [["Cs", "6c", 0, 0, 0.2766], ["Ca", "3a", 0, 0, 0], ["Nb", "18f", 0.0393, 0.1965, 0.5459], ["Cl", "18f", 0.0255, 0.2506, 0.9385], ["Cl", "18f", 0.0459, 0.2321, 0.3914], ["Cl", "18f", 0.0546, 0.2508, 0.1661]], "relaxed_in": "r²SCAN+rVV10", "starting_structure": "a guess, made by putting other elements into another crystal's structure, and relaxing or resizing it with learned potentials"}, "values": {"magnetic_order": "none", "kind_of_order_is_decided_in_this_method": true, "net_moment_μB_per_formula_unit": 0.0}, "ground_state": {"method": "r²SCAN+rVV10", "program": "dft", "energy_above_hull_meV_per_atom": 0}, "notes_on_the_results": {"notes": ["No lower state came from starting with parallel or opposed spins."]}}